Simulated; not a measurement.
{"formula": "Sc4CuAg", "space_group": "F-43m", "property": "Bader charges", "method": {"name": "r²SCAN, with Bader's analysis of the density", "program": "our DFT code", "known_error": "In our tests on over 100 crystals, our DFT code's and VASP's mean charges of an element differed by 0.01 e in the median, and by about 0.3 e at most, in perchlorates, where our DFT code's match a calculation with all the electrons."}, "notes": ["Sites are numbered by element in the order of the structure's list, and are given only where an element's atoms differ by 0.05 e or more.", "A Bader charge is not an oxidation state: in a salt it's usually smaller, and in an alloy it also counts how the atoms share the space.", "Our own script averages the atoms' charges, and gives any maximum of the density on a bond between two like atoms of a non-metal or metalloid to those atoms.", "Electrons between the atoms, as in an electride, count as an atom's unless the density has a maximum there."], "values": {"mean_charges_e": {"Sc": 1.24, "Cu": -2.42, "Ag": -1.88}, "charges_of_unlike_sites_e": {"Sc1": 1.37, "Sc2": 1.17, "Sc3": 1.22}, "mean_basin_volumes_Å3": {"Sc": 14.5, "Cu": 29.3, "Ag": 30.2}, "electrons_outside_the_atoms_per_formula_unit": 0.66}, "structure": {"cell": {"a": 12.537}, "sites": [["Sc", "16e", 0.111, 0.111, 0.111], ["Sc", "24f", 0.314, 0, 0], ["Sc", "24g", 0.5643, 0.25, 0.25], ["Cu", "16e", 0.8998, 0.8998, 0.8998], ["Ag", "16e", 0.3337, 0.3337, 0.3337]], "relaxed_in": "r²SCAN", "starting_structure": "a guess, made by putting other elements into another crystal's structure, and relaxing or resizing it with learned potentials"}, "ground_state": {"method": "r²SCAN", "program": "our DFT code", "energy_above_hull_meV_per_atom": 0, "magnetic_order": "none"}, "notes_on_the_results": {"notes": ["The density has maxima away from the nuclei, whose 0.66 electrons per formula unit belong to no atom.", "The basins leave out 5% of the cell, where the density is under 0.001 electrons per bohr³ or belongs to no atom."]}, "run_times": {"this_property": ["Our DFT code, r²SCAN single point with Bader charges (24 atoms, 6×6×6 k-mesh): 35 s on 16 vCPUs (Intel Xeon)."]}}